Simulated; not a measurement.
{"reaction": "MoO2(acac)2 + Al(CH3)3 → MoO2(acac)(CH3) + Al(acac)(CH3)2", "what": "Exchange of ligands in the gas: acac on Mo changes places with CH3 on the Al of Al(CH3)3.", "abbreviations": {"acac": "acetylacetonate, C5H7O2"}, "about": "One reaction of two uncharged molecules in the gas. The first is a precursor for atomic layer or chemical vapour deposition, a fragment of one or the product of its earlier exchanges, and the other a co-reactant, etchant, by-product or radical that it may meet. Such reactions run where doses overlap, and are only analogues of those on a surface. The reaction was listed by rule, so the same pair may react faster in another way, and its molecules may never have been made. Each is taken as a monomer, though some, such as BH3 and many of Al's, dimerise. Formulas show which atoms are joined, and no multiple bonds.", "method": {"program": "PySCF 2.15.1, in Gaussian basis sets with density fitting. Elements beyond Kr have scalar-relativistic core potentials, and lighter ones no relativity.", "search": "The learned potential OrbMol-v2 searched each molecule's shapes, conformers and spins. It sought the path from random guesses with the bonds half made, and by drawing the free molecules together, and followed each saddle down on both sides. Isomers of one complex are taken to interconvert freely.", "structures": "The lowest few forms of each molecule and the lowest path's saddles were relaxed in ωB97X-D3(BJ), in def2-TZVP with def2-SVP on C and H. So were that path's intermediates, and the reactants' complex and the deepest one where the potential binds them by over 34 kJ/mol, in one whole spin. That functional also gave the harmonic vibrations (by finite differences), the dipoles, the Mayer bond orders and the Hirshfeld charges, whose free atoms are spherical, spin-restricted Hartree–Fock ones. A structure that is marked as repeated is ωB97X-V's instead, as are its vibrations.", "energies": "Single points on those structures in def2-TZVPD, with no counterpoise correction. ωB97M-V is the main method, and each molecule has the spin that is lowest in it. Open shells are unrestricted, and so is a singlet saddle, pair's complex or molecule with a partly filled d shell, where ωB97X-D3(BJ) finds that lower. Those states were tested for stability only in that functional, from which the others start. The d⁰ molecules of Cr, Ru and Os were tested too, unless a doubt says otherwise, but are taken as open shells only where all four functionals prefer that by 8 kJ/mol or more, since exact exchange favours it. Other singlet molecules are restricted and untested. r²SCAN has no exact exchange, and usually puts barriers too low. Spin–orbit coupling is left out, but for the levels of free O, OH and halogen atoms, which are from separate first-order PBE0 runs in our DFT code.", "thermal_terms": "Ideal gases at 1 bar, of rigid rotors with unscaled harmonic vibrations, each in one conformer. The entropy of modes under about 100 cm⁻¹ is damped by Grimme's formula. All the methods share these terms.", "rates": "Transition-state theory from the free reactants over each saddle, with Eckart's tunnelling. That is in series with their meeting, as hard spheres 5 Å across, and with the products' parting, by detailed balance with such a meeting (or for a single product, with its falling apart at kT/h). They're forward rates, in the limit of high pressure, with any complex in a steady state. An error of 10 kJ/mol changes one eightfold at 300 °C. The shared entropies' error can be tenfold too, and isn't in the spread."}, "known_errors": ["Against measurements on small molecules, ωB97M-V missed three of our five marks. Its reaction enthalpies are off by 7 kJ/mol on average (8%) in 27 cases with no transition metal, which passed, and by 20 (24%) in 14 with one, which missed. Its 16 rates of abstraction are off threefold on average, which passed. Its 12 other rates are off twentyfold, and their changes between like cases by 106%, which missed. The worst are its only two of transition metals: Ti(NMe2)4 with NH3 is ten million times too slow, for no known reason, and Fe(CO)4 with H2, which changes spin, 20,000 times too fast. Its 20 activation energies are off by 7 kJ/mol (42%), which missed. In that order CCSD(T), which lacks that Ti case, is off by 6%, 16%, elevenfold, eightfold and 21%. Four more cases have no calculated rate. Nearly all the rates are of silanes and germanes, and none is of Mo, W, Ru, Rh or Ir, nor of an exchange between centres, a silylation, an addition to an oxo or a transfer of O.", "In 47 random cases with a rate, most of them small, a separate search from other random starts gave one over ten times higher in 1 (2%), by 300,000 times, and over ten times lower in 2.", "DFT refines only the potential's lowest saddle for a stage, unless that fails. "], "molecules": {"MoO2(acac)2": {"spin": "singlet", "reacting_bonds": ["Mo–O 2.00 Å, order 0.58; summed over that group's 2 donor atoms, 0.95"], "charges_e": ["Mo +0.93"], "dipole_D": 7.13, "symmetry_number": 2}, "Al(CH3)3": {"spin": "singlet", "reacting_bonds": ["Al–C 1.96 Å, order 1.05"], "dipole_D": 0.01, "symmetry_number": 6}, "MoO2(acac)(CH3)": {"spin": "singlet", "reacting_bonds": ["Mo–C 2.13 Å, order 1.07"], "charges_e": ["Mo +0.91"], "dipole_D": 6.67, "symmetry_number": 1}, "Al(acac)(CH3)2": {"spin": "singlet", "reacting_bonds": ["Al–O 1.85 Å, order 0.67; summed over that group's 2 donor atoms, 1.34"], "charges_e": ["Al +0.50"], "dipole_D": 4.59, "symmetry_number": 2}}, "reaction_enthalpy_at_298_K_kJ_mol": {"ωB97M-V": -132.0, "PW6B95-D3(BJ)": -132.8, "PBE0-D3(BJ)": -132.7, "r²SCAN-D4": -125.5, "range": "7.3 kJ/mol, 6% of their mean size", "signs": "agree"}, "of_which_zero_point_kJ_mol": 5.6, "reaction_entropy_at_298_K_J_mol_K": 6.6, "ωB97M-V_reaction_free_energy_at_1_bar_kJ_mol": {"100 °C": -135.1, "200 °C": -136.7, "300 °C": -138.5, "400 °C": -140.4}, "paths": [{"whole_spin": "singlet", "tries": 240, "path": "The lowest found. A lower one may exist.", "stages": [{"saddle_between": "the reactants' complex and the products' complex, by descents on the potential, whose saddle is like this one", "imaginary_mode_cm-1": "46i", "enthalpy_over_the_free_reactants_at_298_K_kJ_mol": {"ωB97M-V": -18.8, "PW6B95-D3(BJ)": -24.6, "PBE0-D3(BJ)": -18.7, "r²SCAN-D4": -18.5, "range": "6.1 kJ/mol, 30% of their mean size", "signs": "agree"}, "of_which_zero_point_kJ_mol": 8.6, "entropy_at_298_K_J_mol_K": -211.9, "parting": ["Mo–O 1.96 Å, order 0.60", "Al–C 2.04 Å, order 0.78"], "forming": ["Mo–C 2.69 Å, order 0.35", "Al–O 1.92 Å, order 0.54"], "charge_on_the_first_reactants_atoms_e": 0.31, "structure_Å": "Mo 0.00 0.00 0.00; C -1.39 -4.40 -3.30; H -1.69 -5.24 -2.66; H -0.81 -4.79 -4.15; H -2.28 -3.90 -3.71; C -0.54 -3.39 -2.57; O -0.43 -2.27 -3.12; C 0.08 -3.77 -1.34; H -0.01 -4.81 -1.03; C 0.69 -2.89 -0.49; C 1.27 -3.30 0.83; H 1.19 -4.38 0.99; H 2.32 -2.99 0.86; H 0.74 -2.77 1.64; O 0.80 -1.62 -0.78; C -2.40 3.61 -0.34; H -2.52 3.73 0.75; H -3.31 3.96 -0.84; H -1.54 4.23 -0.64; C -2.09 2.18 -0.64; O -1.04 1.72 -0.03; C -2.87 1.44 -1.53; H -3.71 1.93 -2.02; C -2.62 0.07 -1.80; C -3.45 -0.68 -2.79; H -4.33 -0.11 -3.12; H -2.81 -0.91 -3.66; H -3.77 -1.64 -2.35; O -1.69 -0.57 -1.24; O -0.68 -0.73 1.34; O 1.38 0.73 0.59; Al 0.84 -0.85 -3.32; C 2.63 -1.66 -3.11; H 3.18 -1.23 -2.26; H 3.25 -1.51 -4.01; H 2.58 -2.75 -2.94; C 0.64 0.98 -2.43; H 1.01 1.49 -1.53; H 1.42 1.31 -3.15; H -0.28 1.48 -2.75; C 0.25 -0.39 -5.15; H 0.30 -1.26 -5.83; H 0.87 0.40 -5.61; H -0.79 -0.02 -5.18"}], "lowest_complexes_found": [{"what": "the products' complex", "enthalpy_over_the_free_reactants_at_298_K_kJ_mol": {"ωB97M-V": -170.6, "PW6B95-D3(BJ)": -170.8, "PBE0-D3(BJ)": -169.4, "r²SCAN-D4": -160.6, "range": "10.2 kJ/mol, 6% of their mean size", "signs": "agree"}, "entropy_at_298_K_J_mol_K": -176.5, "parting": ["Mo–O 4.00 Å, order 0.00", "Al–C 5.41 Å, order 0.00"], "forming": ["Mo–C 2.13 Å, order 1.09", "Al–O 1.84 Å, order 0.68; summed over that group's 2 donor atoms, 1.37"], "charge_on_the_first_reactants_atoms_e": 0.12}]}], "rates": {"°C": [100, 200, 300, 400], "log10_rate_constant_cm3_per_molecule_and_s": {"ωB97M-V": [-14.8, -15.1, -15.2, -15.3], "PW6B95-D3(BJ)": [-14.0, -14.4, -14.7, -14.8], "PBE0-D3(BJ)": [-14.8, -15.1, -15.2, -15.3], "r²SCAN-D4": [-14.8, -15.1, -15.2, -15.3], "range": [0.8, 0.7, 0.5, 0.5]}, "ωB97M-V_log10_chance_per_collision": [-5.2, -5.6, -5.7, -5.8], "ωB97M-V_limited_at_300_°C_by": "a saddle", "ωB97M-V_tunnelling_factor_at_the_highest_saddle": [1.0, 1.0, 1.0, 1.0]}, "doubts": ["Some of these results are doubtful; see the notes after them."], "notes_on_the_results": {"doubts": ["Its highest saddle lies below the free reactants in electronic energy, where transition-state theory overstates the rate. No barrier was sought on the way into the complex before it."]}, "run_times": ["search over shapes, conformers and spins, with the learned potential OrbMol-v2 (31 atoms): 189 s on 16 vCPUs (AMD EPYC).", "ωB97X-D3(BJ) relaxations and vibrations, and single points in four functionals, in PySCF (31 atoms): 3,719 s on 32 vCPUs (AMD EPYC).", "search over shapes, conformers and spins, with the learned potential OrbMol-v2, 3 runs (13 to 23 atoms): 26 to 81 s each on 4 vCPUs (AMD EPYC).", "ωB97X-D3(BJ) relaxations and vibrations, and single points in four functionals, in PySCF (13 atoms): 320 s on 4 vCPUs (AMD EPYC).", "ωB97X-D3(BJ) relaxations and vibrations, and single points in four functionals, in PySCF (21 atoms): 1,398 s on 16 vCPUs (AMD EPYC).", "ωB97X-D3(BJ) relaxations and vibrations, and single points in four functionals, in PySCF (23 atoms): 1,598 s on 8 vCPUs (AMD EPYC).", "search for a reaction's path, with the learned potential OrbMol-v2 (44 atoms): 5,057 s on 16 vCPUs (AMD EPYC).", "ωB97X-D3(BJ) saddle search and vibrations, and single points in four functionals, in PySCF (44 atoms): 18,430 s on 32 vCPUs (AMD EPYC).", "ωB97X-D3(BJ) relaxation of a complex, its vibrations, and single points in four functionals, in PySCF, 2 runs (44 atoms): 16,910 to 17,936 s each on 32 vCPUs (AMD EPYC, Intel Xeon).", "ωB97X-V relaxation of a complex, its vibrations, and single points in four functionals, in PySCF (44 atoms): 32,120 s on 32 vCPUs (AMD EPYC).", "search for a reaction's path, with the learned potential OrbMol-v2 (44 atoms): 2,008 s on 32 vCPUs (Intel Xeon)."]}